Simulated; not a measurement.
{"formula": "Sc2GaN", "space_group": "R-3m", "property": "plasma frequency and Fermi velocity", "method": {"name": "r²SCAN", "program": "The DFT code and BoltzTraP2 26.3.1", "known_error": "In our tests on 28 metals, its plasma frequencies missed the measured ones by 13% in the median and were mostly too high, most of all in the magnets Fe and FeSn, at 1.7 and 2.6 times the measured."}, "notes": ["BoltzTraP2 interpolated the bands from 319 irreducible k-points. The sums over the Fermi surface are at 300 K, without spin–orbit coupling. The plasma frequency is Drude's, unscreened. All electrons are taken to have one mean free path λ, which isn't calculated. Correlations that make electrons heavier are left out."], "structure": {"cell": {"a": 3.225, "c": 20.847}, "sites": [["Sc", "6c", 0, 0, 0.2258], ["Ga", "3a", 0, 0, 0], ["N", "3b", 0, 0, 0.5]], "relaxed_in": "r²SCAN", "starting_structure": "a guess, made by putting other elements into a known structure and scaling its cell"}, "values": {"plasma_frequency_eV": 4.55, "rms_fermi_velocity_1e5_m_per_s": 5.1, "resistivity_times_mean_free_path_1e-16_ohm_m2": 13.1, "lowest_plasma_frequency_eV": 3.49, "highest_plasma_frequency_eV": 4.99, "resistivity_times_mean_free_path_along_best_axis_1e-16_ohm_m2": 11.5, "resistivity_times_mean_free_path_along_worst_axis_1e-16_ohm_m2": 17.9}, "ground_state": {"method": "r²SCAN", "program": "dft", "energy_above_hull_meV_per_atom": 86, "magnetic_order": "none"}, "notes_on_the_results": {"notes": ["The plasma frequency is 4.99 eV in the ab plane and 3.49 along c, with a root mean square of 4.55.", "The resistivity times λ is 11.5 × 10⁻¹⁶ Ω m² in the ab plane and 17.9 along c, with a harmonic mean of 13.1."]}, "run_times": {"this_property": ["r²SCAN single point with band energies, 3 runs (4 atoms, 722 k-points): from 5 s (bands at 144 k-points) to 6 s (bands at 320 k-points) on 4 vCPUs (AMD EPYC), summing to 17 s.", "BoltzTraP2, band interpolation and Boltzmann transport, 2 runs (4 atoms, 2 bands): 3 s (144 irreducible k-points) and 4 s (319 irreducible k-points) on 4 vCPUs (AMD EPYC).", "Together these used 96 vCPU-seconds."]}}